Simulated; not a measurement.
{"material": "P6₃/mmc MoSe₂(0001) on P4₂/mnm TiO₂(110)", "family": "junctions of semiconductors and insulators", "design": {"substrate": "TiO2", "film": "MoSe2", "fit": 1}, "method": "One abrupt interface between two stoichiometric slabs in vacuum, at 0 K, with the film strained to the substrate. Indices are on the axes of each space group's standard setting. Each crystal was relaxed beforehand in r²SCAN+rVV10 in VASP. The learned potential PET-MAD ranked its faces and endings, and with D3 chose the arrangement, and but for magnetic metals and some other magnets set the film's thinning and inner displacements and each slab's far face, which DFT holds as they are. r²SCAN+rVV10 in our DFT code (PAW, 480 eV, dipole correction) relaxed up to 6 Å on each side of the interface, and the same atoms of each slab alone, for up to three pairs of endings. The values are those of the pair with the highest work of separation less the cost of its two cuts, which is the potential's less what the bare slabs gain in DFT. Band edges are those of the unstrained bulk crystals in HSE06, plus any spin–orbit shift from r²SCAN in VASP, lined up by the atoms' potentials in each slab's middle, and followed to the interface along any field there.", "check_against_measurements": {"summary": "The valence offsets were compared with published measurements on 103 pairs, whatever face was measured, and the conduction offsets on 40, many of them derived from measured gaps. They were 0.91 and 0.93 eV off (root mean square). Half of the valence offsets were within 0.38 eV, but 19 missed by over 1 eV, and the worst by 3.9 eV. Sorted afterwards, those with a face that is said to be made neutral by a partly filled plane, or with a warning of a field, did no better than predicting no change, and those with a gap of over 6 eV were about 1.2 eV off. The work and the dipole are unchecked. About a fifth of the library was added after this comparison: most of its magnets, ordered alloys and semimetals, every crystal of over 24 atoms, and those with Pr, Nd or a noble gas.", "properties": {"valence offset": {"bar": "missed, with a mean error in a change of 0.92 eV, against a bar of 0.35 and 1.76 for predicting no change", "least_change_taken_as_resolved": "0.95 eV"}, "conduction offset": {"bar": "missed, with a mean error in a change of 0.70 eV, against a bar of 0.35 and 1.42 for predicting no change", "least_change_taken_as_resolved": "0.95 eV"}}}, "warnings": ["Nothing tests how far the two crystals would react in time, or whether this interface could be grown. Other faces, endings or oxygen contents can give very different values."], "substrate": {"formula": "TiO2", "space_group": "P4_2/mnm", "lattice_lengths_A": [4.587, 4.587, 2.957], "face": "(110)", "cells_in_the_ending": 1, "outer_planes_before_relaxing": "O, Ti₂O₂ at 1.3 Å, O at 2.5 Å", "on_the_relaxed_bare_face": "each element's outermost atom lies at a depth of 0.0 Å for O and 1.1 Å for Ti", "hse06_gap_eV": 3.37, "r2scan_rvv10_gap_without_spin_orbit_coupling_eV": 2.21, "spin_orbit_coupling_included": false, "bare_ionisation_energy_eV": 8.06, "bare_electron_affinity_eV": 4.69}, "film": {"formula": "MoSe2", "space_group": "P6_3/mmc", "lattice_lengths_A": [3.31, 3.31, 13.126], "face": "(0001)", "cells_in_the_ending": 1, "outer_planes_before_relaxing": "Se, Mo at 1.7 Å", "on_the_relaxed_bare_face": "each element's outermost atom lies at a depth of 0.0 Å for Se and 1.6 Å for Mo", "note": "The lattice lengths are the unstrained crystal's, and the bare levels the strained film's.", "hse06_gap_eV": 1.4, "r2scan_rvv10_gap_without_spin_orbit_coupling_eV": 1.0, "spin_orbit_coupling_included": true, "bare_ionisation_energy_eV": 5.41, "bare_electron_affinity_eV": 4.01}, "fit": "4 cells of MoSe₂(0001) on 2 of TiO₂(110), with [1-100] along [001], in 38.4 Å² and 120 atoms; the film is strained by +3.2% and −2.0% in the plane and +0.0% along its normal", "values": {"valence_offset_eV": 2.51, "conduction_offset_eV": 0.54, "work_of_separation_J_per_m2": 0.31, "shortest_distance_across_A": 3.13, "interface_dipole_eV": -0.14, "alignment": "staggered (type II), with the lower conduction edge in TiO₂ and the higher valence edge in MoSe₂"}, "standard_errors": {}, "definitions": {"valence_offset_eV": "The film's valence edge less the substrate's.", "conduction_offset_eV": "The film's conduction edge less the substrate's.", "work_of_separation_J_per_m2": "The energy to part the interface into two relaxed slabs, with the film still strained.", "shortest_distance_across_A": "The shortest distance between an atom of the substrate and one of the film.", "interface_dipole_eV": "How far joining raises the film's levels against the substrate's, from where a common vacuum level puts them."}, "search": ["the learned potential PET-MAD, with D3's dispersion, relaxed 32 placings, and has a work of separation of 0.51 J/m² for this one", "TiO₂ ends, before relaxing and in one cell of its face, in O, Ti₂O₂ at 1.3 Å, O at 2.5 Å", "MoSe₂ ends, before relaxing and in one cell of its face, in Se, Mo at 1.7 Å"], "other_endings": [], "bonding": "shortest distance across 3.13 Å (Se–O, the film's atom first); contacts within 1.17 times their covalent radii and 0.7 Å of both atoms' shortest: none", "structure": {"cell_A": [[5.915, 0.0, 0.0], [0.0, 6.488, 0.0], [0.0, 0.0, 57.6]], "symbols": "O Ti Ti O O O O Ti Ti O O O O Ti Ti O O O O Ti Ti O O O O Ti Ti O O O O Ti Ti O O O O Ti Ti O O O O Ti Ti O O O O Ti Ti O O O O Ti Ti O O O O Ti Ti O O O O Ti Ti O O O Se Mo Se Se Mo Se Se Mo Se Se Mo Se Se Mo Se Se Mo Se Se Mo Se Se Mo Se Se Mo Se Se Mo Se Se Mo Se Se Mo Se Se Mo Se Se Mo Se Se Mo Se Se Mo Se", "substrate_atoms": 72, "positions_from_the_learned_potential_A": [[0.01, 6.48, 6.65], [0.0, 3.24, 8.11], [1.5, 0.0, 7.71], [1.48, 2.03, 7.78], [1.48, 4.46, 7.79], [0.0, 0.0, 9.19], [0.0, 3.24, 9.9], [0.01, 6.49, 11.04], [1.48, 3.24, 11.26], [1.48, 5.19, 11.15], [1.48, 1.3, 11.15], [0.0, 3.24, 12.44], [0.0, 0.0, 13.14], [0.0, 3.24, 14.41], [1.48, 0.0, 14.41], [1.48, 1.97, 14.41], [1.48, 4.51, 14.41], [0.0, 0.0, 15.68], [0.0, 3.24, 16.39], [0.0, 0.0, 17.66], [1.48, 3.24, 17.66], [1.48, 5.22, 17.66], [1.48, 1.27, 17.66], [0.0, 3.24, 18.93], [0.0, 0.0, 19.63], [0.0, 3.32, 20.99], [1.48, 0.1, 20.8], [1.48, 1.95, 20.9], [1.48, 4.54, 20.92], [5.91, 0.01, 22.17], [0.0, 3.23, 22.86], [5.91, 6.49, 23.96], [1.47, 3.24, 24.3], [1.47, 5.26, 24.28], [1.48, 1.21, 24.31], [5.91, 3.23, 25.39], [2.97, 6.48, 6.65], [2.96, 3.24, 8.11], [4.45, 0.0, 7.71], [4.44, 2.03, 7.78], [4.44, 4.46, 7.79], [2.96, 0.0, 9.19], [2.96, 3.24, 9.9], [2.97, 6.49, 11.04], [4.44, 3.24, 11.26], [4.44, 5.19, 11.15], [4.44, 1.3, 11.15], [2.96, 3.24, 12.44], [2.96, 0.0, 13.14], [2.96, 3.24, 14.41], [4.44, 0.0, 14.41], [4.44, 1.97, 14.41], [4.44, 4.51, 14.41], [2.96, 0.0, 15.68], [2.96, 3.24, 16.39], [2.96, 0.0, 17.66], [4.44, 3.24, 17.66], [4.44, 5.22, 17.66], [4.44, 1.27, 17.66], [2.96, 3.24, 18.93], [2.96, 0.0, 19.63], [2.96, 3.32, 20.98], [4.43, 0.1, 20.8], [4.44, 1.96, 20.9], [4.44, 4.55, 20.91], [2.96, 0.01, 22.17], [2.96, 3.23, 22.86], [2.95, 6.48, 23.96], [4.42, 3.24, 24.3], [4.44, 5.26, 24.29], [4.43, 1.21, 24.29], [2.95, 3.25, 25.39], [0.44, 4.05, 50.95], [1.44, 2.43, 49.3], [0.44, 4.05, 47.66], [1.47, 2.43, 44.37], [0.47, 4.05, 42.71], [1.47, 2.43, 41.06], [0.47, 4.06, 37.81], [1.47, 2.44, 36.15], [0.47, 4.06, 34.5], [1.52, 2.44, 31.21], [0.52, 4.06, 29.56], [1.52, 2.43, 27.93], [0.44, 0.81, 50.95], [1.44, 5.68, 49.3], [0.44, 0.81, 47.66], [1.47, 5.68, 44.37], [0.47, 0.81, 42.71], [1.47, 5.68, 41.06], [0.47, 0.82, 37.81], [1.47, 5.68, 36.15], [0.47, 0.82, 34.5], [1.52, 5.68, 31.21], [0.51, 0.81, 29.56], [1.52, 5.68, 27.9], [3.4, 5.68, 50.95], [4.4, 4.05, 49.3], [3.4, 5.68, 47.66], [4.43, 4.05, 44.37], [3.42, 5.68, 42.71], [4.43, 4.05, 41.06], [3.42, 5.68, 37.81], [4.43, 4.06, 36.15], [3.42, 5.68, 34.5], [4.47, 4.06, 31.21], [3.47, 5.69, 29.56], [4.47, 4.07, 27.93], [3.4, 2.43, 50.95], [4.4, 0.81, 49.3], [3.4, 2.43, 47.66], [4.43, 0.81, 44.37], [3.42, 2.43, 42.71], [4.43, 0.81, 41.06], [3.42, 2.44, 37.81], [4.43, 0.82, 36.15], [3.42, 2.44, 34.5], [4.47, 0.82, 31.21], [3.47, 2.44, 29.56], [4.47, 0.82, 27.9]], "relaxed_positions_A": [[0.01, 6.48, 6.65], [0.0, 3.24, 8.11], [1.5, 0.0, 7.71], [1.48, 2.03, 7.78], [1.48, 4.46, 7.79], [0.0, 0.0, 9.19], [0.0, 3.24, 9.9], [0.01, 6.49, 11.04], [1.48, 3.24, 11.26], [1.48, 5.19, 11.15], [1.48, 1.3, 11.15], [0.0, 3.24, 12.44], [0.0, 0.0, 13.14], [0.0, 3.24, 14.41], [1.48, 0.0, 14.41], [1.48, 1.97, 14.41], [1.48, 4.51, 14.41], [0.0, 0.0, 15.68], [0.0, 3.24, 16.39], [0.0, 0.0, 17.66], [1.48, 3.24, 17.66], [1.48, 5.22, 17.66], [1.48, 1.27, 17.66], [0.0, 3.24, 18.93], [0.0, 0.0, 19.63], [0.0, 3.31, 20.99], [1.48, 0.09, 20.82], [1.48, 1.95, 20.89], [1.48, 4.54, 20.9], [5.91, 0.01, 22.17], [0.0, 3.24, 22.85], [5.91, 6.49, 23.98], [1.47, 3.24, 24.31], [1.48, 5.26, 24.26], [1.48, 1.21, 24.3], [5.92, 3.24, 25.37], [2.97, 6.48, 6.65], [2.96, 3.24, 8.11], [4.45, 0.0, 7.71], [4.44, 2.03, 7.78], [4.44, 4.46, 7.79], [2.96, 0.0, 9.19], [2.96, 3.24, 9.9], [2.97, 6.49, 11.04], [4.44, 3.24, 11.26], [4.44, 5.19, 11.15], [4.44, 1.3, 11.15], [2.96, 3.24, 12.44], [2.96, 0.0, 13.14], [2.96, 3.24, 14.41], [4.44, 0.0, 14.41], [4.44, 1.97, 14.41], [4.44, 4.51, 14.41], [2.96, 0.0, 15.68], [2.96, 3.24, 16.39], [2.96, 0.0, 17.66], [4.44, 3.24, 17.66], [4.44, 5.22, 17.66], [4.44, 1.27, 17.66], [2.96, 3.24, 18.93], [2.96, 0.0, 19.63], [2.96, 3.31, 20.99], [4.44, 0.09, 20.82], [4.44, 1.95, 20.89], [4.44, 4.54, 20.9], [2.96, 0.0, 22.17], [2.96, 3.24, 22.85], [2.96, 6.48, 23.98], [4.43, 3.23, 24.31], [4.44, 5.27, 24.29], [4.43, 1.22, 24.27], [2.96, 3.25, 25.38], [0.46, 4.05, 50.96], [1.46, 2.43, 49.31], [0.46, 4.05, 47.67], [1.49, 2.43, 44.38], [0.48, 4.05, 42.73], [1.49, 2.43, 41.07], [0.48, 4.06, 37.82], [1.49, 2.44, 36.16], [0.48, 4.06, 34.51], [1.51, 2.43, 31.31], [0.5, 4.05, 29.66], [1.51, 2.43, 28.02], [0.46, 0.81, 50.96], [1.46, 5.67, 49.31], [0.46, 0.81, 47.67], [1.49, 5.67, 44.38], [0.48, 0.81, 42.73], [1.49, 5.68, 41.07], [0.48, 0.81, 37.82], [1.49, 5.68, 36.16], [0.48, 0.81, 34.51], [1.5, 5.68, 31.3], [0.5, 0.81, 29.66], [1.5, 5.68, 28.0], [3.42, 5.68, 50.96], [4.42, 4.05, 49.31], [3.41, 5.67, 47.67], [4.44, 4.05, 44.38], [3.44, 5.67, 42.73], [4.44, 4.05, 41.07], [3.44, 5.68, 37.82], [4.44, 4.06, 36.16], [3.44, 5.68, 34.51], [4.46, 4.06, 31.31], [3.46, 5.68, 29.66], [4.46, 4.07, 28.02], [3.42, 2.43, 50.96], [4.42, 0.81, 49.31], [3.41, 2.43, 47.67], [4.44, 0.81, 44.38], [3.44, 2.43, 42.73], [4.44, 0.81, 41.07], [3.44, 2.44, 37.82], [4.44, 0.81, 36.16], [3.44, 2.44, 34.51], [4.46, 0.82, 31.3], [3.46, 2.44, 29.66], [4.46, 0.82, 28.0]], "largest_force_eV_per_A": 0.065}, "run_times": ["structure search with the learned potential PET-MAD and D3 (120 atoms): 135 s on 16 vCPUs (Intel Xeon).", "r²SCAN+rVV10 potentials and edges of a bulk crystal in our DFT code, 2 runs (6 atoms): 4 to 5 s each on 16 vCPUs (AMD EPYC).", "HSE06 band edges of a bulk crystal in our DFT code, 2 runs (6 atoms): 6 to 9 s each on 16 vCPUs (AMD EPYC).", "r²SCAN+rVV10 relaxation of a slab in our DFT code, 3 runs (48 to 120 atoms): 59 to 685 s each on 16 vCPUs (AMD EPYC).", "r²SCAN+rVV10 single point of a slab in our DFT code, 3 runs (48 to 120 atoms): 35 to 204 s each on 16 vCPUs (AMD EPYC)."]}